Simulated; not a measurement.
{"series": "Wet etching of SiH(SiH₃)₂–SiH₃ by water", "what_changes": "the number of explicit waters", "about": "These values are gathered from the members' own records, and the series may have further members that aren't given here. A pair of members is compared in the methods that have both. The methods disagree on it if two put it in opposite orders, each by more than any stated margin, and it's otherwise too close to tell if one is within that margin. Signs are counted likewise. A percentage is null where the mean size is within the margin. Agreement between methods doesn't show that they're right.", "quantities": [{"quantity": "the free-energy barrier at 25 °C, in kJ/mol, as the largest rise from the separate reactants, their complex or an intermediate", "methods_and_checks": ["Each cluster is a free molecule, whose name gives the bond that breaks after a dash, or as atoms 1 and 2 of its SMILES, and one step's rate isn't a film's etch rate. The functionals' values are def2-TZVPD single points by PySCF 2.15.1, in SMD water unless another continuum is named, on B3LYP-D4's structures, which a learned potential proposed, and with B3LYP-D4's vibrations. Any CCSD(T) is Psi4 1.11's DLPNO, with MP2's correction to the basis limit and ωB97M-V's solvation. The separate reactants are the cluster alone, and the etchant with its waters, each at 1 mol/L but for water, which is pure. Every method's barrier is along the path whose top is the lowest found by ωB97M-V, though it may start from a minimum beside that path, and every method's highest free energy is on that same path, which needn't be the lowest by the other methods. These calculations missed their check against measurements. ωB97M-V's barriers are 13 kJ/mol (17%) off on average for molecules in water, and order 49 of 53 clearly different pairs rightly, but its differences are about as far off as the measured ones are large. Against films' etch rates it's 27 kJ/mol (30%) off for Si, Ge and their compounds, and 44 (54%) too low for metals' oxides. It orders only 24 of 35 clear pairs of films rightly, and wrongly makes nitride faster than silica in dilute HF, and Ge slower than Si in H₂O₂."], "members": [{"member": "no further water molecules", "note": "Direct.", "ωB97M-V": 180.4, "PBE0-D3(BJ)": 180.5, "r²SCAN-D4": 179.9, "LC-ωPBE-D3(BJ)": 196.9, "CCSD(T)": 194.2, "ωB97M-V in C-PCM": 183.6}, {"member": "1 further water molecule", "note": "Direct. Its record lists a doubt.", "ωB97M-V": 163.0, "PBE0-D3(BJ)": 160.5, "r²SCAN-D4": 159.2, "LC-ωPBE-D3(BJ)": 176.8, "CCSD(T)": 177.9, "ωB97M-V in C-PCM": 166.1}, {"member": "2 further water molecules", "note": "Direct.", "ωB97M-V": 151.9, "PBE0-D3(BJ)": 147.9, "r²SCAN-D4": 146.0, "LC-ωPBE-D3(BJ)": 166.1, "CCSD(T)": 169.2, "ωB97M-V in C-PCM": 161.8}, {"member": "3 further water molecules", "note": "Direct.", "ωB97M-V": 141.2, "PBE0-D3(BJ)": 137.1, "r²SCAN-D4": 138.1, "LC-ωPBE-D3(BJ)": 153.4, "CCSD(T)": 157.1, "ωB97M-V in C-PCM": 154.7}, {"member": "4 further water molecules", "note": "Direct.", "ωB97M-V": 147.0, "PBE0-D3(BJ)": 142.8, "r²SCAN-D4": 140.7, "LC-ωPBE-D3(BJ)": 158.9, "ωB97M-V in C-PCM": 160.3}, {"member": "6 further water molecules", "note": "Associative.", "ωB97M-V": 140.2, "PBE0-D3(BJ)": 131.9, "r²SCAN-D4": 133.5, "LC-ωPBE-D3(BJ)": 149.5, "ωB97M-V in C-PCM": 149.9}], "agreement": {"margin": 4.0, "all methods": {"on_each_member's_sign": {"agree": 6, "disagree": 0}, "on_each_pair's_order": {"agree": 12, "disagree": 0, "too_close_to_tell": 3}}, "PBE0-D3(BJ) against ωB97M-V": {"on_each_member's_sign": {"agree": 6, "disagree": 0}, "on_each_pair's_order": {"agree": 14, "disagree": 0, "too_close_to_tell": 1}, "mean_difference": -3.83, "mean_absolute_difference_as_percent_of_the_mean_size": 2.5, "mean_absolute_difference_in_changes_between_members_as_percent_of_their_mean_size": 17.4}, "r²SCAN-D4 against ωB97M-V": {"on_each_member's_sign": {"agree": 6, "disagree": 0}, "on_each_pair's_order": {"agree": 13, "disagree": 0, "too_close_to_tell": 2}, "mean_difference": -4.38, "mean_absolute_difference_as_percent_of_the_mean_size": 2.8, "mean_absolute_difference_in_changes_between_members_as_percent_of_their_mean_size": 15.7}, "LC-ωPBE-D3(BJ) against ωB97M-V": {"on_each_member's_sign": {"agree": 6, "disagree": 0}, "on_each_pair's_order": {"agree": 14, "disagree": 0, "too_close_to_tell": 1}, "mean_difference": 13.0, "mean_absolute_difference_as_percent_of_the_mean_size": 8.4, "mean_absolute_difference_in_changes_between_members_as_percent_of_their_mean_size": 16.4}, "ωB97M-V in C-PCM against ωB97M-V": {"on_each_member's_sign": {"agree": 6, "disagree": 0}, "on_each_pair's_order": {"agree": 13, "disagree": 0, "too_close_to_tell": 2}, "mean_difference": 8.78, "mean_absolute_difference_as_percent_of_the_mean_size": 5.7, "mean_absolute_difference_in_changes_between_members_as_percent_of_their_mean_size": 30.4}, "CCSD(T) against ωB97M-V": {"on_each_member's_sign": {"agree": 4, "disagree": 0}, "on_each_pair's_order": {"agree": 6, "disagree": 0}, "mean_difference": 15.5, "mean_absolute_difference_as_percent_of_the_mean_size": 9.7, "mean_absolute_difference_in_changes_between_members_as_percent_of_their_mean_size": 8.9}}}, {"quantity": "the path's highest free energy above the separate reactants at 25 °C, in kJ/mol", "methods_and_checks": ["Each cluster is a free molecule, whose name gives the bond that breaks after a dash, or as atoms 1 and 2 of its SMILES, and one step's rate isn't a film's etch rate. The functionals' values are def2-TZVPD single points by PySCF 2.15.1, in SMD water unless another continuum is named, on B3LYP-D4's structures, which a learned potential proposed, and with B3LYP-D4's vibrations. Any CCSD(T) is Psi4 1.11's DLPNO, with MP2's correction to the basis limit and ωB97M-V's solvation. The separate reactants are the cluster alone, and the etchant with its waters, each at 1 mol/L but for water, which is pure. Every method's barrier is along the path whose top is the lowest found by ωB97M-V, though it may start from a minimum beside that path, and every method's highest free energy is on that same path, which needn't be the lowest by the other methods. These calculations missed their check against measurements. ωB97M-V's barriers are 13 kJ/mol (17%) off on average for molecules in water, and order 49 of 53 clearly different pairs rightly, but its differences are about as far off as the measured ones are large. Against films' etch rates it's 27 kJ/mol (30%) off for Si, Ge and their compounds, and 44 (54%) too low for metals' oxides. It orders only 24 of 35 clear pairs of films rightly, and wrongly makes nitride faster than silica in dilute HF, and Ge slower than Si in H₂O₂."], "members": [{"member": "no further water molecules", "ωB97M-V": 180.4, "PBE0-D3(BJ)": 180.5, "r²SCAN-D4": 179.9, "LC-ωPBE-D3(BJ)": 196.9, "CCSD(T)": 194.2, "ωB97M-V in C-PCM": 183.6}, {"member": "1 further water molecule", "ωB97M-V": 163.0, "PBE0-D3(BJ)": 160.5, "r²SCAN-D4": 159.2, "LC-ωPBE-D3(BJ)": 176.8, "CCSD(T)": 177.9, "ωB97M-V in C-PCM": 166.1}, {"member": "2 further water molecules", "ωB97M-V": 151.9, "PBE0-D3(BJ)": 147.9, "r²SCAN-D4": 146.0, "LC-ωPBE-D3(BJ)": 166.1, "CCSD(T)": 169.2, "ωB97M-V in C-PCM": 161.8}, {"member": "3 further water molecules", "ωB97M-V": 141.2, "PBE0-D3(BJ)": 137.1, "r²SCAN-D4": 138.1, "LC-ωPBE-D3(BJ)": 153.4, "CCSD(T)": 157.1, "ωB97M-V in C-PCM": 154.7}, {"member": "4 further water molecules", "ωB97M-V": 147.0, "PBE0-D3(BJ)": 142.8, "r²SCAN-D4": 140.7, "LC-ωPBE-D3(BJ)": 158.9, "ωB97M-V in C-PCM": 160.3}, {"member": "6 further water molecules", "ωB97M-V": 140.2, "PBE0-D3(BJ)": 131.9, "r²SCAN-D4": 133.5, "LC-ωPBE-D3(BJ)": 149.5, "ωB97M-V in C-PCM": 149.9}], "agreement": {"margin": 4.0, "all methods": {"on_each_member's_sign": {"agree": 6, "disagree": 0}, "on_each_pair's_order": {"agree": 12, "disagree": 0, "too_close_to_tell": 3}}, "PBE0-D3(BJ) against ωB97M-V": {"on_each_member's_sign": {"agree": 6, "disagree": 0}, "on_each_pair's_order": {"agree": 14, "disagree": 0, "too_close_to_tell": 1}, "mean_difference": -3.83, "mean_absolute_difference_as_percent_of_the_mean_size": 2.5, "mean_absolute_difference_in_changes_between_members_as_percent_of_their_mean_size": 17.4}, "r²SCAN-D4 against ωB97M-V": {"on_each_member's_sign": {"agree": 6, "disagree": 0}, "on_each_pair's_order": {"agree": 13, "disagree": 0, "too_close_to_tell": 2}, "mean_difference": -4.38, "mean_absolute_difference_as_percent_of_the_mean_size": 2.8, "mean_absolute_difference_in_changes_between_members_as_percent_of_their_mean_size": 15.7}, "LC-ωPBE-D3(BJ) against ωB97M-V": {"on_each_member's_sign": {"agree": 6, "disagree": 0}, "on_each_pair's_order": {"agree": 14, "disagree": 0, "too_close_to_tell": 1}, "mean_difference": 13.0, "mean_absolute_difference_as_percent_of_the_mean_size": 8.4, "mean_absolute_difference_in_changes_between_members_as_percent_of_their_mean_size": 16.4}, "ωB97M-V in C-PCM against ωB97M-V": {"on_each_member's_sign": {"agree": 6, "disagree": 0}, "on_each_pair's_order": {"agree": 13, "disagree": 0, "too_close_to_tell": 2}, "mean_difference": 8.78, "mean_absolute_difference_as_percent_of_the_mean_size": 5.7, "mean_absolute_difference_in_changes_between_members_as_percent_of_their_mean_size": 30.4}, "CCSD(T) against ωB97M-V": {"on_each_member's_sign": {"agree": 4, "disagree": 0}, "on_each_pair's_order": {"agree": 6, "disagree": 0}, "mean_difference": 15.5, "mean_absolute_difference_as_percent_of_the_mean_size": 9.7, "mean_absolute_difference_in_changes_between_members_as_percent_of_their_mean_size": 8.9}}}]}